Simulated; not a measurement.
{"subject": "Diffusion of F along the coincidence interface of W(110) with N-terminated TiN(111)", "series": ["Solutes and the host's own atoms diffusing along the coincidence interface of W(110) with N-terminated TiN(111), in which the moving element changes", "Diffusion of F along interfaces of W (bcc), in which the liner or cap changes"], "method": "Plane-wave PAW r²SCAN, at a cutoff of 570 eV, with no spin–orbit coupling, zero-point energy, tunnelling or entropy. The periodic cell has 174 sites and one defect, 7.8 Å from its images. Its size is fixed, as are the atoms at its second interface, 12.5 Å away through the W and 8.9 Å on the other side. The perfect crystal's cell has 128 sites, and meshes that are about as dense. A learned potential proposed the defect's forms and the hops between them, some of several atoms at once, from 4.5 Å into the W, where heights are negative, to 1.0 Å beyond the interface. The guest wasn't tried on the sites of the TiN or inside that, where it may lie lower. An optimiser of ours then relaxed on r²SCAN's forces the forms that might be lowest, and the forms and saddles of the lowest routes, aiming at 0.03 eV/Å, on 4 k-points and with a Gaussian smearing of 0.25 eV. Those runs had no spin. It passed by those of the host's hops that the potential, corrected by the case's DFT results, put about 0.3 eV or more under their route's top. For some lesser hop it found only a path that stays under the route's top, and no saddle. Hops in which atoms pass from site to site in a ring round the cell were left out. Each relaxed hop was traced from end to end, in steps that move no atom by more than about 1 Å, so a short one may have no points but its ends and its top. No frequencies were calculated. Each energy is a single point on 28 k-points, with a search for lower electronic states, extrapolated from a smearing of 0.15 eV. There the program solves a few k-points and interpolates to the rest, and the search's trials take a coarser mesh. The other methods are such single points on r²SCAN's deciding structures, on 28 k-points, scaled to their own volume of W: PBEsol (510 eV, lengths × 0.9952) and RPBE (510 eV, lengths × 1.0091). Lengths, charges and moments are r²SCAN's. A route is a chain of hops that carries F on without end, at least partly along the named direction, and its migration barrier is its highest point over that defect's lowest form. A guest and its vacancy or extra atom travel together, within about half the cell's width, so routes on which they part are left out. Each activation energy counts from the lowest state in its own cell, so where the interface binds the mover it can have a higher one than the crystal and still carry more. An activation energy adds the cost of forming that defect from the lowest state of F in the same cell, with the host's atoms taken from or given to the perfect crystal.", "known_errors": "In random cases without a gap, a second search, twice as hard and on another potential, changed the easiest direction's value by 0.03 eV on average (2% of the mean value), and by over 0.1 eV in 4 of 32, and the other direction's by 0.02 eV on average (1% of the mean value), and by over 0.1 eV in 3 of 32. In tests, mostly of metals' grain boundaries, a new search in a cell of about twice the area changed the easiest direction's value by 0.15 eV on average (8% of the mean value), and by over 0.1 eV in 7 of 12, and the other direction's by 0.13 eV on average (6% of the mean value), and by over 0.1 eV in 3 of 11. One ordered boundary or interface at 0 K isn't a real one, which is more disordered and has many routes.", "lab_check": "This sort missed its lab check, of activation energies along wires' interfaces. Differences between liners or caps were off by 0.39 eV, or 128% of their measured size. Real liners and caps are often amorphous, and ours are crystals.", "clean_interface": {"method": "r²SCAN", "surface_cells_of_wire_and_partner": [14, 13], "angle_between_their_shortest_lattice_vectors_deg": 0.8, "wire_strain_percent": 0, "partner_principal_strains_percent": [0.8, -2.2], "wire_thickness_A": 12.5, "partner_thickness_A": 8.9, "wire_atoms_in_a_full_layer": 14, "wire_atoms_added_at_the_interface": -1, "wires_outer_layers": [{"atoms": 13, "spacing_from_the_partners_first_layer_A": 1.28}], "pairs_across_the_interface": {"W-N": {"shortest_A": 2.06, "within_2.8_A": {"pairs_per_nm2": 39.2, "mean_A": 2.14}}, "W-Ti": {"shortest_A": 2.92, "within_3.86_A": {"pairs_per_nm2": 39.2, "mean_A": 3.08}}}, "work_of_separation_J_m2": 4.9, "parted_face": "The faces keep the interface's own arrangement or number of atoms, so they aren't both perfect.", "work_of_adhesion_against_a_perfect_face_J_m2": 4.57, "work_of_parting_one_layer_within_the_wire_J_m2": 6.65, "found_by": "learned potentials' searches over translations and the number of the wire's atoms, with the lowest forms relaxed in r²SCAN. The orientation and termination were chosen, and the interface was kept sharp."}, "doubts": ["Some of these results are doubtful; see the notes after them."], "in_the_perfect_crystal": [{"defect": "F on a site", "searched": {"PET-MAD": {"starts": 5, "forms": 2}, "r²SCAN": {"forms": 1}}, "forms": [{"form": "A", "F": {"neighbours_A": {"W": [2.19, 2.33, 2.34, 2.34, 2.35]}, "next_atom_beyond_those_A": 3.35, "Voronoi_volume_A3": 14.9, "from_the_nearest_W_site_A": 1.06, "Bader_charge_e": -0.79}, "over_the_lowest_form_eV": {"r²SCAN": 0.0}}], "lowest_form_over_the_lowest_state_of_F_here_eV": {"r²SCAN": 0.0, "PBEsol": 0.0, "RPBE": 0.0}}, {"defect": "F in place of W, with one W vacancy", "not_calculated": "The learned potential put this defect's forms, and any routes that it found, over 1 eV above another's."}, {"defect": "F as an interstitial", "searched": {"PET-MAD": {"starts": 22, "forms": 2, "paths": 70}, "r²SCAN": {"forms": 1, "paths": 5, "further_tops_looked_at": 5}}, "forms": [{"form": "A", "F": {"neighbours_A": {"W": [2.01, 2.01, 2.02, 2.02]}, "next_atom_beyond_those_A": 2.9, "Voronoi_volume_A3": 10.8, "Bader_charge_e": -0.84}, "over_the_lowest_form_eV": {"r²SCAN": 0.0}}], "lowest_form_over_the_lowest_state_of_F_here_eV": {"r²SCAN": 0.59, "PBEsol": 0.68, "RPBE": 0.81}, "main_hops": [{"hop": 1, "between_forms": ["A", "A"], "atoms_that_move_A": [["F", 1.12]], "F_at_the_top": {"neighbours_A": {"W": [1.97, 1.97, 2.04, 2.37, 2.37]}, "next_atom_beyond_those_A": 2.8, "Voronoi_volume_A3": 10.9, "Bader_charge_e": -0.85}, "top_over_its_two_ends_eV": {"r²SCAN": [0.37, 0.37]}, "top_over_the_lowest_form_eV": {"r²SCAN": 0.37}}], "lowest_route_in_any_direction": {"hops_in_a_repeat": 4, "repeat_A": 3.17, "highest_hop": 1, "migration_barrier_eV": {"r²SCAN": 0.37, "PBEsol": 0.36, "RPBE": 0.33}}}], "at_the_interface": [{"defect": "F on a site", "searched": {"PET-MAD": {"starts": 43, "forms": 27}, "r²SCAN": {"forms": 4}}, "forms": [{"form": "A", "F": {"height_A": -1.33, "neighbours_A": {"W": [2.07, 2.09]}, "next_atom_beyond_those_A": 2.59, "Voronoi_volume_A3": 14.1, "from_the_nearest_W_site_A": 0.74, "Bader_charge_e": -0.75}, "over_the_lowest_form_eV": {"r²SCAN": 0.0}}, {"form": "B", "F": {"height_A": -1.32, "neighbours_A": {"W": [2.07, 2.09]}, "next_atom_beyond_those_A": 2.62, "Voronoi_volume_A3": 14.1, "from_the_nearest_W_site_A": 0.72, "Bader_charge_e": -0.76}, "over_the_lowest_form_eV": {"r²SCAN": 0.03}}], "lowest_form_over_the_lowest_state_of_F_here_eV": {"r²SCAN": 0.0, "PBEsol": 0.0, "RPBE": 0.0}}, {"defect": "F in place of W, with one W vacancy", "searched": {"PET-MAD": {"starts": 292, "forms": 269, "paths": 541}, "r²SCAN": {"forms": 32, "paths": 14, "further_tops_looked_at": 5}}, "forms": [{"form": "A", "F": {"height_A": -1.02, "neighbours_A": {"W": [2.0, 2.1], "N": [2.43, 2.47, 2.6], "Ti": [2.66]}, "next_atom_beyond_those_A": 3.12, "Voronoi_volume_A3": 15.8, "from_the_nearest_W_site_A": 1.49, "Bader_charge_e": -0.74}, "emptiest_W_site_before_it_was_emptied": {"height_A": -0.64, "neighbours_A": {"N": [2.07, 2.15, 2.2]}, "next_atom_beyond_those_A": 2.66, "Voronoi_volume_A3": 13.6}, "nearest_atom_to_that_site_now_A": 1.63, "F_to_that_A": 1.63, "over_the_lowest_form_eV": {"r²SCAN": 0.0}}, {"form": "B", "F": {"height_A": -1.48, "neighbours_A": {"W": [2.04, 2.21]}, "next_atom_beyond_those_A": 2.52, "Voronoi_volume_A3": 15.6, "from_the_nearest_W_site_A": 0.97, "Bader_charge_e": -0.75}, "emptiest_W_site_before_it_was_emptied": {"height_A": -0.6, "neighbours_A": {"N": [2.06, 2.11, 2.21]}, "next_atom_beyond_those_A": 2.66, "Voronoi_volume_A3": 13.7}, "nearest_atom_to_that_site_now_A": 2.05, "F_to_that_A": 2.59, "over_the_lowest_form_eV": {"r²SCAN": 0.09}}, {"form": "C", "F": {"height_A": -1.31, "neighbours_A": {"W": [2.07, 2.25]}, "next_atom_beyond_those_A": 2.5, "Voronoi_volume_A3": 15.8, "from_the_nearest_W_site_A": 1.62, "Bader_charge_e": -0.76}, "emptiest_W_site_before_it_was_emptied": {"height_A": -0.6, "neighbours_A": {"N": [2.09, 2.13, 2.17]}, "next_atom_beyond_those_A": 2.73, "Voronoi_volume_A3": 13.6}, "nearest_atom_to_that_site_now_A": 1.67, "F_to_that_A": 1.67, "over_the_lowest_form_eV": {"r²SCAN": 0.11}}, {"form": "D", "F": {"height_A": -1.01, "neighbours_A": {"W": [2.0, 2.08]}, "next_atom_beyond_those_A": 2.37, "Voronoi_volume_A3": 15.8, "from_the_nearest_W_site_A": 1.45, "Bader_charge_e": -0.75}, "emptiest_W_site_before_it_was_emptied": {"height_A": -0.6, "neighbours_A": {"N": [2.06, 2.11, 2.21]}, "next_atom_beyond_those_A": 2.66, "Voronoi_volume_A3": 13.7}, "nearest_atom_to_that_site_now_A": 1.94, "F_to_that_A": 1.94, "over_the_lowest_form_eV": {"r²SCAN": 0.18}}, {"form": "E", "F": {"height_A": -1.31, "neighbours_A": {"W": [2.05, 2.15]}, "next_atom_beyond_those_A": 2.55, "Voronoi_volume_A3": 14.6, "from_the_nearest_W_site_A": 0.78, "Bader_charge_e": -0.76}, "emptiest_W_site_before_it_was_emptied": {"height_A": -0.61, "neighbours_A": {"N": [2.1, 2.14, 2.17]}, "next_atom_beyond_those_A": 2.76, "Voronoi_volume_A3": 13.6}, "nearest_atom_to_that_site_now_A": 2.07, "F_to_that_A": 2.85, "over_the_lowest_form_eV": {"r²SCAN": 0.5}}, {"form": "F", "F": {"height_A": -1.07, "neighbours_A": {"W": [2.03, 2.15, 2.24], "N": [2.36, 2.52, 2.64]}, "next_atom_beyond_those_A": 2.94, "Voronoi_volume_A3": 14.5, "from_the_nearest_W_site_A": 1.34, "Bader_charge_e": -0.77}, "emptiest_W_site_before_it_was_emptied": {"height_A": -0.61, "neighbours_A": {"N": [2.09, 2.11, 2.19]}, "next_atom_beyond_those_A": 2.69, "Voronoi_volume_A3": 13.6}, "nearest_atom_to_that_site_now_A": 2.08, "F_to_that_A": 2.99, "over_the_lowest_form_eV": {"r²SCAN": 0.67}}], "lowest_form_over_the_lowest_state_of_F_here_eV": {"r²SCAN": 0.94, "PBEsol": 1.46, "RPBE": 0.83}, "main_hops": [{"hop": 1, "between_forms": ["E", "C"], "atoms_that_move_A": [["W", 3.04], ["F", 1.47]], "F_at_the_top": {"height_A": -1.41, "neighbours_A": {"W": [2.17, 2.3, 2.38, 2.41], "N": [2.62, 2.76]}, "next_atom_beyond_those_A": 2.96, "Voronoi_volume_A3": 14.6, "Bader_charge_e": -0.77}, "top_over_its_two_ends_eV": {"r²SCAN": [1.54, 1.93]}, "top_over_the_lowest_form_eV": {"r²SCAN": 2.04}}, {"hop": 2, "between_forms": ["F", "D"], "atoms_that_move_A": [["W", 2.59]], "W_at_the_top": {"height_A": -0.83, "neighbours_A": {"N": [1.98], "F": [2.08]}, "next_atom_beyond_those_A": 2.45, "Voronoi_volume_A3": 14.5, "Bader_charge_e": 0.96}, "top_over_its_two_ends_eV": {"r²SCAN": [1.89, 2.38]}, "top_over_the_lowest_form_eV": {"r²SCAN": 2.57}}], "lowest_route_along_[-111]": {"hops_in_a_repeat": 13, "repeat_A": {"[-111]": 7.32, "[1-12]": 2.59}, "highest_hop": 2, "migration_barrier_eV": {"r²SCAN": 2.57, "PBEsol": 2.58, "RPBE": 2.5}}, "lowest_route_along_[1-12]": {"hops_in_a_repeat": 13, "repeat_A": {"[-111]": 7.32, "[1-12]": 2.59}, "highest_hop": 2, "migration_barrier_eV": {"r²SCAN": 2.57, "PBEsol": 2.58, "RPBE": 2.5}}}, {"defect": "F as an interstitial", "searched": {"PET-MAD": {"starts": 224, "forms": 100, "paths": 305}, "r²SCAN": {"forms": 7, "paths": 4, "further_tops_looked_at": 9}}, "forms": [{"form": "A", "F": {"height_A": -1.17, "neighbours_A": {"W": [2.07, 2.07, 2.11, 2.11], "N": [2.4, 2.46, 2.59]}, "next_atom_beyond_those_A": 3.03, "Voronoi_volume_A3": 11.2, "Bader_charge_e": -0.82}, "over_the_lowest_form_eV": {"r²SCAN": 0.0}}, {"form": "B", "F": {"height_A": -1.17, "neighbours_A": {"W": [2.07, 2.07, 2.1, 2.12], "N": [2.39, 2.48, 2.56]}, "next_atom_beyond_those_A": 3.01, "Voronoi_volume_A3": 11.3, "Bader_charge_e": -0.82}, "over_the_lowest_form_eV": {"r²SCAN": 0.01}}, {"form": "C", "F": {"height_A": -1.16, "neighbours_A": {"W": [2.06, 2.09, 2.1, 2.11]}, "next_atom_beyond_those_A": 2.41, "Voronoi_volume_A3": 11.0, "Bader_charge_e": -0.82}, "over_the_lowest_form_eV": {"r²SCAN": 0.07}}, {"form": "D", "F": {"height_A": -1.17, "neighbours_A": {"W": [2.06, 2.09, 2.1, 2.13]}, "next_atom_beyond_those_A": 2.41, "Voronoi_volume_A3": 10.7, "Bader_charge_e": -0.81}, "over_the_lowest_form_eV": {"r²SCAN": 0.21}}, {"form": "E", "F": {"height_A": -1.93, "neighbours_A": {"W": [2.07, 2.1, 2.13, 2.22, 2.39], "N": [2.55]}, "next_atom_beyond_those_A": 2.89, "Voronoi_volume_A3": 11.1, "Bader_charge_e": -0.84}, "over_the_lowest_form_eV": {"r²SCAN": 1.47}}], "lowest_form_over_the_lowest_state_of_F_here_eV": {"r²SCAN": 1.26, "PBEsol": 1.12, "RPBE": 1.51}, "main_hops": [{"hop": 1, "between_forms": ["E", "D"], "atoms_that_move_A": [["F", 1.25]], "F_at_the_top": {"height_A": -1.71, "neighbours_A": {"W": [2.04, 2.08, 2.22, 2.36, 2.4], "N": [2.45]}, "next_atom_beyond_those_A": 2.83, "Voronoi_volume_A3": 11.1, "Bader_charge_e": -0.83}, "top_over_its_two_ends_eV": {"r²SCAN": [0.05, 1.31]}, "top_over_the_lowest_form_eV": {"r²SCAN": 1.52}}, {"hop": 2, "between_forms": ["C", "A"], "atoms_that_move_A": [["F", 2.97]], "F_at_the_top": {"height_A": -1.5, "neighbours_A": {"W": [2.02, 2.06, 2.14, 2.27, 2.48], "N": [2.25]}, "next_atom_beyond_those_A": 2.96, "Voronoi_volume_A3": 11.3, "Bader_charge_e": -0.83}, "top_over_its_two_ends_eV": {"r²SCAN": [1.74, 1.8]}, "top_over_the_lowest_form_eV": {"r²SCAN": 1.8}}, {"hop": 3, "between_forms": ["D", "C"], "atoms_that_move_A": [["F", 3.03]], "F_at_the_top": {"height_A": -1.5, "neighbours_A": {"W": [2.0, 2.03, 2.09, 2.5, 2.51], "N": [2.27]}, "next_atom_beyond_those_A": 3.03, "Voronoi_volume_A3": 11.6, "Bader_charge_e": -0.83}, "top_over_its_two_ends_eV": {"r²SCAN": [1.66, 1.8]}, "top_over_the_lowest_form_eV": {"r²SCAN": 1.87}}, {"hop": 4, "between_forms": ["E", "A"], "atoms_that_move_A": [["F", 2.38]], "F_at_the_top": {"height_A": -1.4, "neighbours_A": {"W": [2.02, 2.11, 2.12, 2.17], "N": [2.2]}, "next_atom_beyond_those_A": 2.65, "Voronoi_volume_A3": 11.3, "Bader_charge_e": -0.83}, "top_over_its_two_ends_eV": {"r²SCAN": [0.41, 1.88]}, "top_over_the_lowest_form_eV": {"r²SCAN": 1.88}}], "lowest_route_along_[-111]": {"hops_in_a_repeat": 4, "repeat_A": {"[-111]": 7.32, "[1-12]": 2.59}, "highest_hop": 4, "migration_barrier_eV": {"r²SCAN": 1.88, "PBEsol": 1.81, "RPBE": 1.72}}, "lowest_route_along_[1-12]": {"hops_in_a_repeat": 4, "repeat_A": {"[-111]": 7.32, "[1-12]": 2.59}, "highest_hop": 4, "migration_barrier_eV": {"r²SCAN": 1.88, "PBEsol": 1.81, "RPBE": 1.72}}}], "result": {"in the perfect crystal": {"carried_in_r²SCAN_by": "F as an interstitial", "activation_energy_eV": {"r²SCAN": 0.96, "PBEsol": 1.04, "RPBE": 1.14}}, "along [-111]": {"carried_in_r²SCAN_by": "F as an interstitial", "activation_energy_eV": {"r²SCAN": 3.14, "PBEsol": 2.93, "RPBE": 3.23}}, "along [1-12]": {"carried_in_r²SCAN_by": "F as an interstitial", "activation_energy_eV": {"r²SCAN": 3.14, "PBEsol": 2.93, "RPBE": 3.23}}, "segregation_energy_eV_negative_if_bound": {"r²SCAN": -3.82, "PBEsol": -3.24, "RPBE": -3.53}, "easiest_top_over_the_lowest_state_in_the_perfect_crystal_eV": {"r²SCAN": -0.67, "PBEsol": -0.3, "RPBE": -0.3}, "easiest_direction_less_the_perfect_crystal_eV": {"r²SCAN": 2.19, "PBEsol": 1.89, "RPBE": 2.09}, "agreement": "The methods agree on the sign. In r²SCAN, PBEsol and RPBE the activation energy is higher along the interface. They span 0.30 eV, or 14% of the largest.", "with_the_segregation_energy_counted": {"about": "That difference plus the segregation energy is the change in the activation energy of the flux of F, while it's dilute and in equilibrium with the perfect crystal. A strongly bound one soon fills its sites, and then gains less.", "easiest_direction_less_the_perfect_crystal_eV": {"r²SCAN": -1.63, "PBEsol": -1.34, "RPBE": -1.44}, "agreement": "The methods agree on the sign. In r²SCAN, PBEsol and RPBE that flux has a lower activation energy along the interface. They span 0.29 eV, or 18% of the largest."}, "log10_rates": {"about": "The common logarithm of (kT/h) exp(−E/kT), per second, with that activation energy as E. The prefactor is assumed, and entropies and correlation are left out, so it may be off by a few powers of ten.", "at_100_C": {"easiest direction": {"r²SCAN": -29.5, "PBEsol": -26.7, "RPBE": -30.7, "spread": 4.0}, "perfect crystal": {"r²SCAN": -0.1, "PBEsol": -1.2, "RPBE": -2.5, "spread": 2.4}}, "at_400_C": {"easiest direction": {"r²SCAN": -10.4, "PBEsol": -8.8, "RPBE": -11.0, "spread": 2.2}, "perfect crystal": {"r²SCAN": 6.0, "PBEsol": 5.4, "RPBE": 4.6, "spread": 1.4}}}}, "structures": {"of": "F as an interstitial, at the interface, relaxed in r²SCAN", "cell_A": [[7.3182, 2.5874, 0.0], [-1.8296, 12.9369, 0.0], [-1.0014, -1.0254, 21.429]], "interface_at_z_A": 10.71, "symbols": "W W W W W W W W W W W W W W Ti Ti Ti Ti Ti Ti Ti Ti Ti Ti Ti Ti Ti N N N N N N N N N N N N N W W W W W W W W W W W W W W W W W W W W W W W W W W W W W W W W W W W W W W W W W W W W W W W W W W W W W W W W W W W W W W W W W W W W W N N N N N N N N N N N N N Ti Ti Ti Ti Ti Ti Ti Ti Ti Ti Ti Ti Ti N N N N N N N N N N N N N Ti Ti Ti Ti Ti Ti Ti Ti Ti Ti Ti Ti Ti N N N N N N N N N N N N N F", "lowest_form_A": [[0.14, 1.27, 20.3], [2.03, 3.8, 20.24], [0.93, 6.33, 20.18], [-0.01, 8.99, 20.29], [-0.68, 11.68, 20.14], [4.75, 3.86, 20.36], [3.75, 6.35, 20.19], [2.67, 8.92, 20.18], [1.97, 11.6, 20.2], [2.92, 1.26, 20.31], [-0.76, 3.79, 20.21], [-1.88, 6.33, 20.17], [4.62, 11.54, 20.3], [3.88, 14.3, 20.14], [2.37, 3.55, 17.48], [4.05, 0.95, 17.67], [-0.59, 3.53, 17.45], [1.04, 0.9, 17.59], [0.82, 11.27, 17.5], [2.34, 8.73, 17.38], [5.38, 3.43, 17.73], [-2.15, 11.24, 17.52], [-0.59, 8.7, 17.43], [0.89, 6.17, 17.42], [3.78, 11.28, 17.46], [5.28, 8.75, 17.4], [3.82, 6.14, 17.43], [0.68, 2.84, 18.88], [0.8, 12.8, 18.81], [5.16, 5.41, 18.86], [-0.23, -0.15, 18.84], [-0.63, 10.28, 18.65], [0.98, 7.9, 18.76], [3.52, 2.85, 18.96], [3.75, 12.8, 18.76], [-2.06, 7.8, 18.64], [-0.55, 5.39, 18.8], [2.31, 10.33, 18.61], [3.89, 7.94, 18.78], [2.3, 5.41, 18.82], [0.19, 1.01, 1.09], [2.02, 3.6, 1.08], [1.05, 6.16, 1.04], [0.13, 8.73, 1.01], [-0.78, 11.38, 0.99], [4.77, 3.6, 1.1], [3.81, 6.17, 1.06], [2.87, 8.72, 1.02], [1.97, 11.35, 0.98], [2.92, 1.01, 1.07], [6.58, 6.19, 1.1], [5.61, 8.74, 1.02], [4.7, 11.33, 0.99], [3.82, 13.96, 1.03], [2.9, 12.63, 3.27], [6.57, 2.29, 3.29], [5.64, 4.89, 3.31], [4.7, 7.46, 3.29], [3.78, 10.04, 3.25], [0.17, 12.64, 3.27], [1.07, 2.3, 3.31], [0.14, 4.88, 3.3], [-0.8, 7.46, 3.26], [5.63, 12.64, 3.24], [3.82, 2.3, 3.3], [2.89, 4.88, 3.3], [1.96, 7.46, 3.28], [1.04, 10.05, 3.25], [1.97, 11.34, 5.5], [3.79, 13.94, 5.48], [4.72, 3.59, 5.52], [3.8, 6.18, 5.53], [2.87, 8.75, 5.5], [-0.77, 11.35, 5.48], [0.15, 1.01, 5.52], [-0.78, 3.59, 5.53], [5.62, 8.74, 5.5], [4.71, 11.33, 5.47], [2.89, 1.0, 5.51], [1.98, 3.59, 5.53], [1.05, 6.17, 5.52], [0.15, 8.74, 5.48], [1.02, 10.02, 7.74], [2.83, 12.61, 7.73], [3.85, 2.32, 7.74], [2.92, 4.88, 7.78], [1.94, 7.44, 7.8], [-1.7, 10.02, 7.53], [6.57, 2.33, 7.77], [5.68, 4.9, 7.78], [4.69, 7.46, 7.79], [3.76, 10.03, 7.74], [0.16, 12.65, 7.77], [1.12, 2.31, 7.77], [0.15, 4.86, 7.78], [-0.79, 7.4, 7.72], [2.57, 8.72, 10.1], [3.64, 11.14, 10.2], [2.19, 13.8, 10.1], [2.42, 3.46, 10.07], [1.05, 6.02, 10.02], [-0.19, 8.62, 10.06], [5.18, 14.17, 10.18], [5.27, 3.51, 10.08], [3.93, 6.07, 10.04], [0.77, 11.29, 10.1], [1.02, 0.93, 10.14], [-0.5, 3.47, 10.07], [5.51, 8.76, 9.99], [3.7, 13.08, 11.36], [5.35, 10.46, 11.27], [0.72, 13.07, 11.41], [2.23, 10.44, 11.42], [3.97, 7.81, 11.32], [5.36, 5.21, 11.38], [-0.64, 10.43, 11.35], [1.05, 7.77, 11.35], [2.46, 5.2, 11.37], [3.89, 2.63, 11.4], [-0.46, 5.23, 11.33], [0.97, 2.65, 11.41], [-0.5, 0.2, 11.44], [5.45, 1.79, 12.7], [5.2, 12.17, 12.57], [2.5, 1.81, 12.71], [2.24, 12.21, 12.67], [3.83, 9.57, 12.57], [5.36, 6.94, 12.62], [-0.72, 12.17, 12.65], [0.86, 9.6, 12.64], [2.4, 6.96, 12.61], [3.92, 4.36, 12.69], [-0.57, 6.97, 12.6], [0.98, 4.36, 12.66], [-0.44, 1.78, 12.73], [2.17, 13.89, 13.88], [3.76, 11.3, 13.78], [1.04, 0.93, 13.89], [0.78, 11.31, 13.83], [2.36, 8.69, 13.78], [3.88, 6.09, 13.82], [-2.17, 11.3, 13.84], [-0.6, 8.7, 13.77], [0.93, 6.1, 13.8], [2.46, 3.52, 13.87], [5.3, 8.69, 13.78], [-0.5, 3.51, 13.85], [5.4, 3.51, 13.89], [3.95, 2.64, 15.16], [3.68, 13.0, 15.07], [0.98, 2.66, 15.1], [0.72, 13.01, 15.11], [2.31, 10.4, 15.01], [3.84, 7.82, 15.04], [-0.42, 0.08, 15.15], [-0.67, 10.41, 15.04], [0.9, 7.82, 15.03], [2.4, 5.24, 15.07], [5.26, 10.43, 15.0], [-0.54, 5.24, 15.06], [5.35, 5.23, 15.1], [2.49, 1.77, 16.4], [2.25, 12.15, 16.3], [-0.49, 1.76, 16.41], [-0.72, 12.13, 16.33], [0.84, 9.56, 16.22], [2.37, 6.98, 16.23], [5.46, 1.78, 16.39], [-2.11, 9.55, 16.25], [-0.58, 6.99, 16.22], [0.91, 4.4, 16.3], [3.8, 9.57, 16.21], [5.3, 6.98, 16.27], [3.9, 4.36, 16.37], [-1.98, 9.62, 9.54]], "top_of_the_easiest_route_A": [[0.14, 1.27, 20.3], [2.03, 3.8, 20.24], [0.93, 6.33, 20.18], [-0.01, 8.99, 20.29], [-0.68, 11.68, 20.14], [4.75, 3.86, 20.36], [3.75, 6.35, 20.19], [2.67, 8.92, 20.18], [1.97, 11.6, 20.2], [2.92, 1.26, 20.31], [-0.76, 3.79, 20.21], [-1.88, 6.33, 20.17], [4.62, 11.54, 20.3], [3.88, 14.3, 20.14], [2.37, 3.55, 17.48], [4.05, 0.95, 17.67], [-0.59, 3.53, 17.45], [1.04, 0.9, 17.59], [0.82, 11.27, 17.5], [2.34, 8.73, 17.38], [5.38, 3.43, 17.73], [-2.15, 11.24, 17.52], [-0.59, 8.7, 17.43], [0.89, 6.17, 17.42], [3.78, 11.28, 17.46], [5.28, 8.75, 17.4], [3.82, 6.14, 17.43], [0.68, 2.84, 18.88], [0.8, 12.8, 18.81], [5.16, 5.41, 18.86], [-0.23, -0.15, 18.84], [-0.63, 10.28, 18.65], [0.98, 7.9, 18.76], [3.52, 2.85, 18.96], [3.75, 12.8, 18.76], [-2.06, 7.8, 18.64], [-0.55, 5.39, 18.8], [2.31, 10.33, 18.61], [3.89, 7.94, 18.78], [2.3, 5.41, 18.82], [0.21, 1.02, 1.08], [2.04, 3.6, 1.08], [1.07, 6.16, 1.03], [0.15, 8.73, 1.01], [-0.76, 11.38, 0.98], [4.79, 3.6, 1.1], [3.83, 6.17, 1.05], [2.89, 8.72, 1.02], [1.99, 11.35, 0.98], [2.94, 1.01, 1.07], [6.6, 6.2, 1.09], [5.63, 8.74, 1.02], [4.72, 11.33, 0.98], [3.84, 13.96, 1.02], [2.94, 12.64, 3.25], [6.61, 2.31, 3.28], [5.68, 4.9, 3.31], [4.74, 7.47, 3.29], [3.82, 10.05, 3.25], [0.21, 12.65, 3.26], [1.11, 2.31, 3.31], [0.18, 4.89, 3.29], [-0.75, 7.46, 3.26], [5.68, 12.65, 3.23], [3.86, 2.31, 3.29], [2.93, 4.89, 3.3], [1.99, 7.46, 3.27], [1.08, 10.06, 3.24], [2.03, 11.36, 5.49], [3.85, 13.96, 5.46], [4.78, 3.61, 5.52], [3.85, 6.19, 5.53], [2.93, 8.75, 5.49], [-0.71, 11.36, 5.47], [0.21, 1.02, 5.51], [-0.72, 3.6, 5.53], [5.67, 8.75, 5.5], [4.76, 11.33, 5.44], [2.96, 1.01, 5.5], [2.03, 3.61, 5.53], [1.1, 6.18, 5.51], [0.21, 8.76, 5.47], [1.2, 10.09, 7.7], [3.02, 12.7, 7.73], [3.95, 2.34, 7.75], [2.97, 4.89, 7.79], [2.0, 7.46, 7.76], [-1.69, 10.06, 7.49], [6.68, 2.37, 7.72], [5.74, 4.9, 7.78], [4.74, 7.47, 7.8], [3.84, 10.05, 7.72], [0.3, 12.7, 7.77], [1.19, 2.32, 7.77], [0.2, 4.86, 7.78], [-0.74, 7.43, 7.73], [2.54, 8.71, 10.06], [3.66, 11.29, 10.1], [2.02, 13.83, 10.11], [2.38, 3.45, 10.06], [1.06, 6.07, 10.01], [-0.45, 8.42, 10.15], [4.8, 14.0, 10.1], [5.27, 3.47, 10.07], [3.92, 6.07, 10.04], [0.82, 11.33, 10.21], [0.91, 0.87, 10.1], [-0.51, 3.46, 10.05], [5.47, 8.74, 10.07], [3.56, 13.05, 11.42], [5.21, 10.53, 11.32], [0.59, 13.05, 11.43], [2.27, 10.43, 11.4], [3.94, 7.82, 11.32], [5.35, 5.19, 11.37], [-0.7, 10.5, 11.5], [1.02, 7.8, 11.34], [2.45, 5.2, 11.35], [3.85, 2.64, 11.4], [-0.46, 5.2, 11.33], [0.94, 2.62, 11.39], [-0.54, 0.08, 11.42], [5.42, 1.8, 12.71], [5.19, 12.19, 12.65], [2.46, 1.78, 12.72], [2.2, 12.18, 12.68], [3.8, 9.6, 12.57], [5.33, 6.94, 12.62], [-0.77, 12.16, 12.72], [0.82, 9.6, 12.65], [2.39, 6.97, 12.61], [3.9, 4.36, 12.68], [-0.58, 6.98, 12.54], [0.96, 4.35, 12.65], [-0.47, 1.77, 12.7], [2.14, 13.88, 13.89], [3.73, 11.3, 13.8], [1.0, 0.94, 13.9], [0.76, 11.3, 13.85], [2.35, 8.69, 13.78], [3.86, 6.09, 13.81], [-2.22, 11.3, 13.87], [-0.62, 8.69, 13.78], [0.91, 6.1, 13.78], [2.43, 3.51, 13.87], [5.29, 8.69, 13.76], [-0.52, 3.5, 13.84], [5.37, 3.51, 13.89], [3.92, 2.65, 15.17], [3.65, 13.0, 15.09], [0.96, 2.65, 15.1], [0.69, 13.02, 15.12], [2.29, 10.4, 15.02], [3.83, 7.81, 15.03], [-0.44, 0.07, 15.15], [-0.68, 10.41, 15.06], [0.88, 7.82, 15.02], [2.39, 5.24, 15.07], [5.25, 10.42, 15.02], [-0.55, 5.23, 15.06], [5.33, 5.22, 15.09], [2.48, 1.77, 16.4], [2.24, 12.15, 16.31], [-0.5, 1.76, 16.41], [-0.73, 12.13, 16.34], [0.84, 9.56, 16.23], [2.36, 6.98, 16.23], [5.44, 1.78, 16.39], [-2.12, 9.54, 16.26], [-0.58, 6.98, 16.22], [0.91, 4.4, 16.3], [3.79, 9.56, 16.21], [5.3, 6.98, 16.26], [3.9, 4.36, 16.37], [-0.88, 10.33, 9.32]]}, "notes_on_the_results": {"doubts": ["For F as an interstitial, at the interface: the host can rebuild around it into a structure that is 0.31 eV lower in r²SCAN, at the relaxations' settings. That was set aside, so its forms here are only metastable, and a route through rebuilt ones might have a lower top."]}, "run_times": ["search for forms and paths on the learned potential PET-MAD, 29 runs (127 to 175 atoms): 2 to 2,136 s each on 8 vCPUs (AMD EPYC, Intel Xeon).", "search for forms and paths on the learned potential PET-MAD, 2 runs (173 to 175 atoms): 3,781 to 8,898 s each on 16 vCPUs (AMD EPYC).", "r²SCAN relaxations of forms, paths and saddles in the DFT code, 79 runs (128 to 175 atoms): 172 to 7,855 s each on 16 vCPUs (AMD EPYC, Intel Xeon, Intel Xeon 6975P-C).", "r²SCAN single point, with a search for lower electronic states, in the DFT code, 21 runs (129 to 175 atoms): 44 to 89 s each on one H100.", "PBEsol stresses of the perfect crystal, for its lattice, in the DFT code (1 atoms): 4 s on 16 vCPUs (AMD EPYC).", "PBEsol single point, with a search for lower electronic states, in the DFT code, 10 runs (129 to 175 atoms): 17 to 52 s each on one H100.", "RPBE stresses of the perfect crystal, for its lattice, in the DFT code (1 atoms): 5 s on 16 vCPUs (AMD EPYC).", "RPBE single point, with a search for lower electronic states, in the DFT code, 9 runs (173 to 175 atoms): 27 to 54 s each on one H100.", "r²SCAN single point, with a search for lower electronic states, in the DFT code, 2 runs (128 to 129 atoms): 40 to 42 s each on one H200.", "PBEsol single point, with a search for lower electronic states, in the DFT code, 2 runs (128 to 129 atoms): 18 to 19 s each on one H200.", "RPBE single point, with a search for lower electronic states, in the DFT code, 3 runs (128 to 129 atoms): 16 to 21 s each on one H200.", "r²SCAN relaxations of forms, paths and saddles in the DFT code, 5 runs (129 atoms): 147 to 1,610 s each on 8 vCPUs (AMD EPYC).", "r²SCAN relaxations of forms, paths and saddles in the DFT code, in which at least one calculation stopped for want of memory: 202 s on 8 vCPUs (AMD EPYC).", "r²SCAN single point, with a search for lower electronic states, in the DFT code (128 atoms): 372 s on 16 vCPUs (AMD EPYC).", "PBEsol single point, with a search for lower electronic states, in the DFT code (128 atoms): 125 s on 16 vCPUs (AMD EPYC).", "RPBE single point, with a search for lower electronic states, in the DFT code (128 atoms): 130 s on 16 vCPUs (AMD EPYC)."]}